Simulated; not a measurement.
{"material": "C2/m Nb₆C₅(110) on Cmcm Ta₃N₅(001)", "family": "metals on semiconductors and insulators", "design": {"substrate": "Ta3N5", "film": "Nb6C5", "fit": 1}, "method": "One abrupt interface between two stoichiometric slabs in vacuum, at 0 K, with the film strained to the substrate. Indices are on the axes of each space group's standard setting. Each crystal was relaxed beforehand in r²SCAN+rVV10 in VASP. The learned potential PET-MAD ranked its faces and endings, and with D3 chose the arrangement, and but for magnetic metals and some other magnets set the film's thinning and inner displacements and each slab's far face, which DFT holds as they are. r²SCAN+rVV10 in our DFT code (PAW, 480 eV, dipole correction) relaxed up to 6 Å on each side of the interface, and the same atoms of each slab alone, for up to three pairs of endings. The values are those of the pair with the highest work of separation less the cost of its two cuts, which is the potential's less what the bare slabs gain in DFT. Band edges are those of the unstrained bulk crystals in HSE06, plus any spin–orbit shift from r²SCAN in VASP, lined up by the atoms' potentials in each slab's middle, and followed to the interface along any field there.", "check_against_measurements": {"summary": "The barriers were compared with published measurements on 249 pairs, whatever face was measured and with a pair's two barriers related by its measured gap, and were 0.45 eV off for electrons and 0.53 for holes (root mean square), with the largest misses on wide gaps. Their differences between two substrates under one metal beat predicting none, though for electrons only narrowly without the gaps of over 5 eV, but those between two metals on one substrate didn't: they were 0.44 eV off against 0.38, though 70% of those measured at 0.2 eV or more had the right sign. The works were compared with those of 62 pairs, mostly from liquid drops on ceramics or glass and then raised by 28% (the median by which the solid metals' calculated surface energies exceed their liquids' measured surface tensions), and were 0.76 J/m² too high on average, most of all on nitrides, SiC and diamond, and their differences were worse than predicting none (1.04 against 0.54 J/m²). The dipole is unchecked. Where two metals' barriers were calculated to differ by 0.65 eV or more, the measured difference was typically a third of that, so a ranking of metals is the calculation's, and may not hold in real contacts. The 25 electron barriers that were calculated at 0.6 eV or less, with 1.5 eV or more for holes, were 0.5 eV too low on average. About a fifth of the library was added after this comparison: most of its magnets, ordered alloys and semimetals, every crystal of over 24 atoms, and those with Pr, Nd or a noble gas. Eleven electron barriers with those metals, seven of them Cr's, were then 0.77 eV off, or 0.43 without Cr on BN, which was 2.2 eV too low. Three more were stopped unfinished.", "properties": {"electron barrier": {"bar": "missed, with an error in a change of substrate of 0.63 eV, against a bar of 0.40 and 1.31 for predicting no change", "least_change_taken_as_resolved": "0.65 eV"}, "hole barrier": {"bar": "missed, with an error in a change of substrate of 0.80 eV, against a bar of 0.40 and 1.71 for predicting no change", "least_change_taken_as_resolved": "0.8 eV"}}, "failed": {"a barrier's change between two metals on one substrate": "an error of 0.44 eV, against a bar of 0.40 and 0.38 for predicting no change", "work of separation": "an error in a change of 1.04 J/m², against a bar of 0.45 and 0.54 for predicting no change"}}, "known_limit": "Against measurements of liquid metals on crystals with a gap, this method's works of separation did worse than predicting no change. They are those of ideal, clean faces, and can be many times the measured ones, above all on diamond, SiC and nitrides. Our DFT code often warns that a k-mesh, which is shifted off Γ, lacks the crystal's symmetry. For 107 bulk crystals with that warning, the HSE06 gaps were within 0.1 eV of VASP's. Its effect on the slabs is untested.", "warnings": ["Nothing tests how far the two crystals would react in time, or whether this interface could be grown. Other faces, endings or oxygen contents can give very different values."], "caution": "Some of these results are doubtful; see the notes after them.", "substrate": {"formula": "Ta3N5", "space_group": "Cmcm", "lattice_lengths_A": [3.874, 10.24, 10.272], "face": "(001)", "cells_in_the_ending": 1, "outer_planes_before_relaxing": "TaN, N at 0.6 Å, TaN at 2.0 Å", "on_the_relaxed_bare_face": "each element's outermost atom lies at a depth of 0.0 Å for N and 0.2 Å for Ta", "hse06_gap_eV": 2.24, "r2scan_rvv10_gap_without_spin_orbit_coupling_eV": 1.58, "spin_orbit_coupling_included": true, "bare_ionisation_energy_eV": 5.39, "bare_electron_affinity_eV": 3.16}, "film": {"formula": "Nb6C5", "space_group": "C2/m", "lattice_lengths_A": [5.478, 9.474, 5.469], "face": "(110)", "cells_in_the_ending": 1, "outer_planes_before_relaxing": "Nb, C at 0.4 Å, Nb at 0.8 Å, C at 1.1 Å", "on_the_relaxed_bare_face": "each element's outermost atom lies at a depth of 0.0 Å for Nb and 0.3 Å for C", "note": "The lattice lengths are the unstrained crystal's, and the bare levels the strained film's.", "bare_work_function_eV": 3.37}, "fit": "2 cells of Nb₆C₅(110) on 3 of Ta₃N₅(001), with [001] along [1-10], in 59.5 Å² and 186 atoms; the film is strained by +2.7% and −1.8% in the plane and +0.1% along its normal", "values": {"electron_barrier_eV": 0.19, "hole_barrier_eV": 2.05, "work_of_separation_J_per_m2": 3.5, "shortest_distance_across_A": 2.08, "interface_dipole_eV": 0.03}, "standard_errors": {"electron_barrier_eV": 0.2, "hole_barrier_eV": 0.2, "interface_dipole_eV": 0.2}, "definitions": {"electron_barrier_eV": "The substrate's conduction edge less the Fermi level.", "hole_barrier_eV": "The Fermi level less the substrate's valence edge.", "work_of_separation_J_per_m2": "The energy to part the interface into two relaxed slabs, with the film still strained.", "shortest_distance_across_A": "The shortest distance between an atom of the substrate and one of the film.", "interface_dipole_eV": "How far joining raises the film's levels against the substrate's, from where a common vacuum level puts them.", "standard_errors": "Rough allowances for tied endings, a field in a slab, charge in r²SCAN's bands or a semimetal's gap on the k-mesh. They aren't statistical, and leave out the method's own error."}, "search": ["the learned potential PET-MAD, with D3's dispersion, relaxed 48 placings of 3 pairs of endings, and has a work of separation of 3.67 J/m² for this one", "Ta₃N₅ ends, before relaxing and in one cell of its face, in TaN, N at 0.6 Å, TaN at 2.0 Å", "Nb₆C₅ ends, before relaxing and in one cell of its face, in Nb, C at 0.4 Å, Nb at 0.8 Å, C at 1.1 Å"], "other_endings": ["in the same DFT with Nb₆C₅ ending in Nb, C at 0.3 Å, NbC at 0.9 Å, Nb at 1.4 Å, which ranks 0.24 J/m² behind: electron barrier 0.08 eV, hole barrier 2.16 eV, dipole +0.13 eV and work of separation 3.48 J/m², with a bare work function of 3.36 eV for Nb₆C₅ and C–Ta nearest across (its joined cell's furthest atom, of Ta, moved 1.37 Å; less sure, for charge in r²SCAN's own bands and a rearranged joined cell)", "in the same DFT with Nb₆C₅ ending in C, Nb at 0.4 Å, Nb at 1.1 Å, C at 1.5 Å, which ranks 0.69 J/m² behind: electron barrier 0.09 eV, hole barrier 2.15 eV, dipole +0.39 eV and work of separation 3.03 J/m², with a bare work function of 3.63 eV for Nb₆C₅ and C–N nearest across (its joined cell's furthest atom, of N, moved 1.20 Å; less sure, for charge in r²SCAN's own bands and a rearranged joined cell)"], "bonding": "shortest distance across 2.08 Å (C–Ta, the film's atom first); contacts within 1.17 times their covalent radii and 0.7 Å of both atoms' shortest: C–Ta 5.0 per nm² at 2.08–2.21 Å, Nb–N 13.4 per nm² at 2.12–2.34 Å", "structure": {"cell_A": [[-1.937, 5.12, 0.0], [-9.685, -5.12, 0.0], [0.0, 0.0, 51.2]], "symbols": "Ta N N Ta N N N Ta Ta N N Ta N N N Ta Ta N N Ta N N N Ta Ta N N Ta N N N Ta Ta N N Ta N N N Ta Ta N N Ta N N N Ta Ta N N Ta N N N Ta Ta N N Ta N N N Ta Ta N N Ta N N N Ta Ta N N Ta N N N Ta Ta N N Ta N N N Ta Ta N N Ta N N N Ta Ta N N Ta N N N Ta Ta N N Ta N N N Ta Ta N N Ta N N N Ta Nb C Nb C Nb C Nb C Nb C Nb Nb C Nb C Nb C Nb C Nb C Nb Nb C Nb C Nb C Nb C Nb C Nb Nb C Nb C Nb C Nb C Nb C Nb Nb C Nb C Nb C Nb C Nb C Nb Nb C Nb C Nb C Nb C Nb C Nb", "substrate_atoms": 120, "positions_from_the_learned_potential_A": [[-3.88, 1.46, 6.87], [-5.81, 2.02, 6.6], [-3.88, -0.3, 7.33], [-3.87, -1.88, 8.43], [-3.87, 2.51, 8.54], [-3.87, -0.46, 9.94], [-5.81, 1.99, 10.34], [-3.87, 1.38, 10.54], [-3.87, -1.37, 11.75], [-3.87, 3.16, 11.89], [-3.87, 0.48, 12.36], [-3.87, 2.02, 13.7], [-5.81, 2.69, 13.7], [-3.87, 0.48, 15.05], [-3.87, 3.16, 15.51], [-3.87, -1.37, 15.65], [-3.87, 1.37, 16.89], [-5.81, 1.96, 17.03], [-3.87, -0.48, 17.49], [-3.87, -2.02, 18.84], [-3.87, 2.43, 18.84], [-3.87, -0.48, 20.18], [-5.81, 1.96, 20.65], [-3.87, 1.37, 20.79], [-3.87, -1.37, 22.02], [-3.87, 3.16, 22.16], [-3.87, 0.48, 22.63], [-3.87, 2.02, 23.97], [-5.81, 2.69, 23.97], [-3.87, 0.48, 25.32], [-3.87, 3.16, 25.79], [-3.87, -1.37, 25.93], [-3.87, 1.38, 27.13], [-5.77, 1.93, 27.19], [-3.92, -0.48, 27.72], [-3.82, -1.89, 29.13], [-3.94, 2.35, 29.17], [-3.57, -0.46, 30.31], [-6.2, 1.58, 30.95], [-4.18, 1.36, 31.11], [-9.69, -3.66, 6.87], [-1.94, 2.02, 6.6], [-1.94, 4.82, 7.33], [-1.94, 3.24, 8.43], [-9.69, -2.61, 8.54], [-1.94, 4.66, 9.94], [-1.94, 1.99, 10.34], [-9.68, -3.74, 10.54], [-1.94, 3.75, 11.75], [-9.69, -1.96, 11.89], [-9.69, -4.64, 12.36], [-9.69, -3.1, 13.7], [-1.94, 2.69, 13.7], [-9.69, -4.64, 15.05], [-9.69, -1.96, 15.51], [-1.94, 3.75, 15.65], [-9.69, -3.75, 16.89], [-1.94, 1.96, 17.03], [-1.94, 4.64, 17.49], [-1.94, 3.1, 18.84], [-9.69, -2.69, 18.84], [-1.94, 4.64, 20.18], [-1.94, 1.96, 20.65], [-9.69, -3.75, 20.79], [-1.94, 3.75, 22.02], [-9.69, -1.96, 22.16], [-9.69, -4.64, 22.63], [-9.69, -3.1, 23.97], [-1.94, 2.69, 23.97], [-9.69, -4.64, 25.32], [-9.69, -1.96, 25.79], [-1.94, 3.75, 25.93], [-9.71, -3.74, 27.16], [-1.95, 2.02, 27.36], [-1.99, 4.67, 27.91], [-2.01, 3.1, 29.26], [-9.72, -2.59, 29.11], [-2.14, 4.3, 30.95], [-1.99, 1.5, 30.82], [-9.63, -3.95, 30.65], [-7.75, 1.46, 6.87], [-7.75, -3.1, 6.6], [-7.75, -0.3, 7.33], [-7.75, -1.88, 8.43], [-5.81, -2.61, 8.54], [-7.75, -0.46, 9.94], [-7.75, -3.13, 10.34], [-7.75, 1.38, 10.54], [-7.75, -1.37, 11.75], [-5.81, -1.96, 11.89], [-7.75, 0.48, 12.36], [-7.75, 2.02, 13.7], [-7.75, -2.43, 13.7], [-7.75, 0.48, 15.05], [-5.81, -1.96, 15.51], [-7.75, -1.37, 15.65], [-7.75, 1.37, 16.89], [-7.75, -3.16, 17.03], [-7.75, -0.48, 17.49], [-7.75, -2.02, 18.84], [-5.81, -2.69, 18.84], [-7.75, -0.48, 20.18], [-7.75, -3.16, 20.65], [-7.75, 1.37, 20.79], [-7.75, -1.37, 22.02], [-5.81, -1.96, 22.16], [-7.75, 0.48, 22.63], [-7.75, 2.02, 23.97], [-7.75, -2.43, 23.97], [-7.75, 0.48, 25.32], [-5.81, -1.96, 25.79], [-7.75, -1.37, 25.93], [-7.67, 1.45, 27.07], [-7.78, -3.13, 27.24], [-7.7, -0.38, 28.01], [-7.65, -2.15, 29.12], [-5.71, -2.61, 28.87], [-7.23, -1.12, 30.82], [-9.52, 1.06, 30.19], [-7.63, 0.62, 29.89], [-11.24, -0.69, 44.6], [-9.21, -0.89, 44.32], [-7.01, -1.14, 43.83], [-9.54, -4.01, 43.7], [-9.3, 0.91, 43.11], [-2.14, 3.29, 42.89], [-9.57, -2.1, 42.6], [-7.37, -2.23, 42.13], [-0.27, -0.03, 41.74], [-9.68, -0.15, 41.36], [-7.56, -0.36, 40.96], [-7.69, -3.3, 40.21], [-2.66, 4.13, 39.82], [-10.12, -1.11, 39.4], [-7.88, -1.43, 39.07], [-0.83, 0.91, 38.62], [-10.16, 0.7, 38.33], [-7.88, 0.49, 38.03], [-10.51, -2.3, 37.58], [-8.27, -2.61, 37.26], [-1.21, -0.18, 36.81], [-10.71, -0.43, 36.46], [-1.15, 1.76, 35.66], [-8.7, -3.58, 35.32], [-8.4, 1.44, 34.9], [-11.01, -1.49, 34.56], [-8.82, -1.65, 34.07], [-6.52, -1.87, 33.82], [-9.03, -4.69, 33.58], [-8.84, 0.25, 33.03], [-1.74, 2.49, 32.72], [-9.25, -2.79, 32.31], [-7.18, -2.94, 32.03], [-6.4, 1.87, 44.6], [-4.37, 1.67, 44.32], [-2.16, 1.42, 43.83], [-4.69, -1.45, 43.7], [-4.46, 3.47, 43.11], [-6.98, 0.73, 42.89], [-4.73, 0.46, 42.6], [-2.52, 0.33, 42.13], [-5.12, -2.59, 41.74], [-4.84, 2.41, 41.36], [-2.72, 2.2, 40.96], [-2.85, -0.74, 40.21], [-7.5, 1.57, 39.82], [-5.28, 1.45, 39.4], [-3.03, 1.13, 39.07], [-5.67, -1.65, 38.62], [-5.32, 3.26, 38.33], [-3.03, 3.05, 38.03], [-5.67, 0.26, 37.58], [-3.43, -0.05, 37.26], [-6.04, -2.73, 36.84], [-5.86, 2.14, 36.44], [-5.97, -0.79, 35.67], [-3.85, -1.03, 35.3], [-3.57, 3.93, 34.85], [-6.18, 1.08, 34.54], [-3.96, 0.91, 34.14], [-1.68, 0.63, 33.75], [-4.2, -2.08, 33.51], [-4.0, 2.71, 32.87], [-6.62, -0.05, 32.67], [-4.41, -0.27, 32.46], [-2.15, -0.48, 31.92]], "relaxed_positions_A": [[-3.88, 1.46, 6.87], [-5.81, 2.02, 6.6], [-3.88, -0.3, 7.33], [-3.87, -1.88, 8.43], [-3.87, 2.51, 8.54], [-3.87, -0.46, 9.94], [-5.81, 1.99, 10.34], [-3.87, 1.38, 10.54], [-3.87, -1.37, 11.75], [-3.87, 3.16, 11.89], [-3.87, 0.48, 12.36], [-3.87, 2.02, 13.7], [-5.81, 2.69, 13.7], [-3.87, 0.48, 15.05], [-3.87, 3.16, 15.51], [-3.87, -1.37, 15.65], [-3.87, 1.37, 16.89], [-5.81, 1.96, 17.03], [-3.87, -0.48, 17.49], [-3.87, -2.02, 18.84], [-3.87, 2.43, 18.84], [-3.87, -0.48, 20.18], [-5.81, 1.96, 20.65], [-3.87, 1.37, 20.79], [-3.87, -1.37, 22.02], [-3.87, 3.16, 22.16], [-3.87, 0.48, 22.63], [-3.87, 2.02, 23.97], [-5.81, 2.69, 23.97], [-3.87, 0.48, 25.32], [-3.87, 3.16, 25.79], [-3.87, -1.37, 25.93], [-3.89, 1.39, 27.16], [-5.79, 1.94, 27.18], [-3.92, -0.48, 27.72], [-3.81, -1.86, 29.13], [-3.94, 2.33, 29.14], [-3.59, -0.44, 30.31], [-6.21, 1.58, 31.03], [-4.2, 1.39, 31.18], [-9.69, -3.66, 6.87], [-1.94, 2.02, 6.6], [-1.94, 4.82, 7.33], [-1.94, 3.24, 8.43], [-9.69, -2.61, 8.54], [-1.94, 4.66, 9.94], [-1.94, 1.99, 10.34], [-9.68, -3.74, 10.54], [-1.94, 3.75, 11.75], [-9.69, -1.96, 11.89], [-9.69, -4.64, 12.36], [-9.69, -3.1, 13.7], [-1.94, 2.69, 13.7], [-9.69, -4.64, 15.05], [-9.69, -1.96, 15.51], [-1.94, 3.75, 15.65], [-9.69, -3.75, 16.89], [-1.94, 1.96, 17.03], [-1.94, 4.64, 17.49], [-1.94, 3.1, 18.84], [-9.69, -2.69, 18.84], [-1.94, 4.64, 20.18], [-1.94, 1.96, 20.65], [-9.69, -3.75, 20.79], [-1.94, 3.75, 22.02], [-9.69, -1.96, 22.16], [-9.69, -4.64, 22.63], [-9.69, -3.1, 23.97], [-1.94, 2.69, 23.97], [-9.69, -4.64, 25.32], [-9.69, -1.96, 25.79], [-1.94, 3.75, 25.93], [-9.71, -3.75, 27.17], [-1.95, 2.0, 27.31], [-1.99, 4.66, 27.88], [-2.03, 3.1, 29.24], [-9.72, -2.6, 29.11], [-2.22, 4.32, 30.82], [-1.99, 1.55, 30.87], [-9.62, -3.94, 30.66], [-7.75, 1.46, 6.87], [-7.75, -3.1, 6.6], [-7.75, -0.3, 7.33], [-7.75, -1.88, 8.43], [-5.81, -2.61, 8.54], [-7.75, -0.46, 9.94], [-7.75, -3.13, 10.34], [-7.75, 1.38, 10.54], [-7.75, -1.37, 11.75], [-5.81, -1.96, 11.89], [-7.75, 0.48, 12.36], [-7.75, 2.02, 13.7], [-7.75, -2.43, 13.7], [-7.75, 0.48, 15.05], [-5.81, -1.96, 15.51], [-7.75, -1.37, 15.65], [-7.75, 1.37, 16.89], [-7.75, -3.16, 17.03], [-7.75, -0.48, 17.49], [-7.75, -2.02, 18.84], [-5.81, -2.69, 18.84], [-7.75, -0.48, 20.18], [-7.75, -3.16, 20.65], [-7.75, 1.37, 20.79], [-7.75, -1.37, 22.02], [-5.81, -1.96, 22.16], [-7.75, 0.48, 22.63], [-7.75, 2.02, 23.97], [-7.75, -2.43, 23.97], [-7.75, 0.48, 25.32], [-5.81, -1.96, 25.79], [-7.75, -1.37, 25.93], [-7.71, 1.44, 27.09], [-7.77, -3.14, 27.24], [-7.71, -0.38, 27.99], [-7.65, -2.1, 29.12], [-5.7, -2.61, 28.91], [-7.21, -1.14, 30.86], [-9.56, 1.05, 30.17], [-7.68, 0.64, 29.95], [-11.23, -0.69, 44.63], [-9.2, -0.9, 44.35], [-6.99, -1.15, 43.86], [-9.52, -4.02, 43.73], [-9.28, 0.91, 43.14], [-2.12, 3.28, 42.92], [-9.56, -2.11, 42.63], [-7.35, -2.23, 42.16], [-0.26, -0.04, 41.77], [-9.66, -0.16, 41.39], [-7.54, -0.36, 40.99], [-7.68, -3.3, 40.24], [-2.65, 4.12, 39.85], [-10.1, -1.12, 39.43], [-7.86, -1.43, 39.1], [-0.82, 0.9, 38.65], [-10.15, 0.69, 38.36], [-7.86, 0.48, 38.06], [-10.5, -2.3, 37.61], [-8.26, -2.62, 37.29], [-1.2, -0.19, 36.84], [-10.72, -0.43, 36.48], [-1.14, 1.76, 35.72], [-8.69, -3.59, 35.36], [-8.37, 1.44, 34.91], [-11.01, -1.5, 34.6], [-8.83, -1.68, 34.1], [-6.5, -1.89, 33.83], [-9.01, -4.69, 33.63], [-8.85, 0.25, 33.11], [-1.7, 2.43, 32.77], [-9.25, -2.8, 32.35], [-7.18, -2.96, 32.02], [-6.39, 1.87, 44.63], [-4.35, 1.66, 44.35], [-2.15, 1.41, 43.86], [-4.68, -1.46, 43.73], [-4.44, 3.47, 43.14], [-6.97, 0.72, 42.92], [-4.72, 0.45, 42.63], [-2.51, 0.33, 42.16], [-5.1, -2.6, 41.77], [-4.82, 2.4, 41.39], [-2.7, 2.2, 40.99], [-2.84, -0.74, 40.24], [-7.49, 1.56, 39.85], [-5.26, 1.44, 39.43], [-3.02, 1.13, 39.1], [-5.66, -1.66, 38.65], [-5.31, 3.25, 38.36], [-3.02, 3.04, 38.06], [-5.66, 0.26, 37.61], [-3.41, -0.06, 37.29], [-6.04, -2.74, 36.86], [-5.86, 2.14, 36.47], [-5.98, -0.79, 35.7], [-3.86, -1.03, 35.34], [-3.57, 3.93, 34.86], [-6.17, 1.08, 34.56], [-3.98, 0.9, 34.2], [-1.68, 0.62, 33.8], [-4.18, -2.08, 33.51], [-3.96, 2.7, 32.93], [-6.62, -0.05, 32.66], [-4.39, -0.24, 32.49], [-2.16, -0.49, 31.92]], "largest_force_eV_per_A": 0.016}, "notes_on_the_results": {"warnings": ["The Fermi level has reached r²SCAN's own conduction band, whose carriers hold it back, so the barriers are less sure. The edges are read just behind the relaxed atoms.", "The joined cell has rearranged, moving an atom of Ta in Ta₃N₅ by 1.3 Å, and another search could end elsewhere."]}, "run_times": ["structure search with the learned potential PET-MAD and D3 (186 atoms): 318 s on 16 vCPUs (AMD EPYC).", "r²SCAN+rVV10 potentials and edges of a bulk crystal in our DFT code (16 atoms): 6 s on 16 vCPUs (AMD EPYC).", "HSE06 band edges of a bulk crystal in our DFT code (16 atoms): 13 s on 16 vCPUs (AMD EPYC).", "r²SCAN+rVV10 relaxation of a slab in our DFT code, 7 runs (66 to 186 atoms): 80 to 1,313 s each on 16 vCPUs (Intel Xeon).", "r²SCAN+rVV10 single point of a slab in our DFT code, 3 runs (186 atoms): 206 to 229 s each on 60 vCPUs (Intel Xeon).", "r²SCAN+rVV10 single point of a slab in our DFT code, 4 runs (66 to 120 atoms): 54 to 207 s each on 16 vCPUs (Intel Xeon)."]}